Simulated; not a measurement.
{"property": "how strain changes a point defect's energies", "host": "SiGe ordered as zinc blende", "formula": "SiGe", "defect": "an interstitial B", "symbol": "B_i", "method": "Plane-wave PAW DFT, in a supercell of 256 sites with one k-point away from Γ, Gaussian smearing of 0.01 eV and no symmetry, at 0 K and without vibrations, dispersion or spin–orbit coupling. Each charge starts from its own lowest site, structure and spin, which a search of many sites, rebonded shapes and random moves had found in r²SCAN and HSE06, without strain. HSE06 relaxed the atoms to 0.005 eV/Å without strain, and to 0.01 at each strain of the series. DD-r²SCAN and r²SCAN each moved the atoms again, without strain. Each method has its own lattice and elastic constants, and its cutoff's middle is 390 eV in HSE06, 450 eV in DD-r²SCAN and 450 eV in r²SCAN. DD-r²SCAN is a dielectric-dependent global hybrid on r²SCAN, whose 7.7% of exact exchange is the inverse of r²SCAN's optical permittivity. G₀W₀ gives only the slope of the host's gap, on r²SCAN's orbitals and lattice and among 6×6×6 k-points. Each relaxed cell was searched for lower electronic states. A strained one starts from the unstrained structure and magnetic order, so another form may come lower under strain. Dipoles come from the stress less the perfect supercell's, averaged over the defect's own symmetry. Charged formation energies have Kumagai and Oba's correction, with r²SCAN's static permittivity and its slope in the strain. Their dipoles take the band edge's own slope, in place of the program's estimated offset.", "known_error": "Against measurements, and as a share of their mean size, HSE06 missed the volumes of 12 dopants in Si, Ge, GaAs and diamond by 20% on average, the pressure shifts of 16 levels in Si, Ge, GaAs and InP by 19%, and the traceless dipoles of 6 defects in Si and diamond by 26%, with every clear sign right. Most of those levels' shifts are largely the band's own. No other host was checked, and so no oxide or nitride.", "definitions": "Strain and stress are positive in tension. The conventional cell's a lies along x and its b in the plane of x and y, and tensors are listed as xx, yy, zz, yz, xz and xy. The elastic dipole is minus the formation energy's slope in the strain, with the atoms' chemical potentials fixed. The relaxation volume is that energy's slope in the pressure, where 1 Å³ is 6.24 meV/GPa. It's the crystal's change of volume at a fixed number of sites. An atom's listed neighbours are only its nearest, and may leave out bonds that are over about a tenth longer. A charged defect's values depend on where its electrons go, and have the Fermi level tied to the valence band's top unless they name the conduction band. Where a strain splits either edge, dipoles and slopes take its mean, while the series takes the highest valence state and the lowest conduction one. Under biaxial strain the crystal is a film on the named plane with a free face, and under uniaxial stress a bar along the named direction with free sides, both by linear elasticity. Slopes are for the printed orientation under each equivalent plane or direction. The series takes at each sign the one that lowers the energy most, as if the defect could turn. Each charge is oriented and turned by itself, so the difference of two charges' printed slopes needn't be a level's.", "notes": [], "host_crystal": {"space_group": "F-43m", "a_b_c_Å": {"HSE06": [5.551, 5.551, 5.551], "DD-r²SCAN": [5.539, 5.539, 5.539], "r²SCAN": [5.547, 5.547, 5.547]}, "volume_per_atom_Å3": {"HSE06": 21.38, "DD-r²SCAN": 21.24, "r²SCAN": 21.33}, "bulk_modulus_GPa": {"HSE06": 85, "DD-r²SCAN": 87, "r²SCAN": 84}, "elastic_constants_in_HSE06_GPa": {"C11": 150, "C12": 53, "C44": 76}, "band_gap_eV": {"HSE06": 1.1, "DD-r²SCAN": 1.08, "r²SCAN": 0.77}, "gap_under_pressure_meV_per_GPa": {"HSE06": -17.6, "DD-r²SCAN": -16.5, "r²SCAN": -17.5, "G₀W₀": -11.4}, "dipole_to_add_per_unit_charge_for_the_conduction_band_in_HSE06_eV": [-1.5, -1.5, -1.5, 0.0, 0.0, 0.0]}, "states": [{"charge": 1, "net_spin_μB": 0, "structure_in_HSE06": {"point_group_within_0.04_Å": "3m", "in_words": "One B has 1 Si at 2.01 Å, 1 Ge at 2.15 Å and 3 Ge at 2.33 Å, and lies on a site of Si, which in the perfect crystal has 4 neighbours at a mean 2.40 Å. One Si lies between the sites, with 1 B at 2.01 Å.", "nearest_atoms_Å": ["Si 0.58 0.58 -0.58", "B -0.58 -0.58 0.58", "Ge -1.82 -1.82 1.82", "Ge 0.74 -1.98 -0.74", "Ge -1.99 0.74 -0.74", "Ge 0.74 0.74 1.98"]}, "Bader_charges_and_volumes_in_HSE06": "B -0.96 e and 15.1 Å³; Si +0.62 e and 14.0 Å³; the perfect host's Ge -0.29 e and 23.2 Å³; the perfect host's Si +0.29 e and 19.6 Å³", "elastic_dipole_eV": {"HSE06": [-0.1, -0.1, -0.1, 0.8, 0.8, -0.8], "DD-r²SCAN": [0.1, 0.1, 0.1, 0.7, 0.7, -0.7], "r²SCAN": [0.1, 0.1, 0.1, 0.7, 0.7, -0.7]}, "relaxation_volume_Å3": {"HSE06": -0.1, "DD-r²SCAN": 0.1, "r²SCAN": 0.2}, "relaxation_volume_with_the_Fermi_level_at_the_conduction_band_Å3": {"HSE06": -2.9, "DD-r²SCAN": -2.5, "r²SCAN": -2.6}, "slopes_of_the_formation_energy": {"meV_per_%_of_biaxial_strain": {"(0 0 1), (0 1 0), (1 0 0)": {"HSE06": 1, "DD-r²SCAN": -1, "r²SCAN": -1}}, "meV_per_%_of_strain_under_uniaxial_stress": {"[1 1 0], [1 0 -1], [0 1 -1]": {"HSE06": 9, "DD-r²SCAN": 7, "r²SCAN": 7}, "[1 -1 0], [0 1 1], [1 0 1]": {"HSE06": -8, "DD-r²SCAN": -8, "r²SCAN": -8}}}}, {"charge": -1, "net_spin_μB": 0, "structure_in_HSE06": {"point_group_within_0.04_Å": "m", "in_words": "One B has 3 Si at 2.03 to 2.05 Å and 1 Ge at 2.06 Å, and lies 0.54 Å from a site of Ge, which in the perfect crystal has 4 neighbours at a mean 2.40 Å. One Ge lies between the sites, with 1 B at 2.06 Å and 1 Si at 2.28 Å. One Si has 4 Ge at 2.28 to 2.43 Å, and lies 0.85 Å from a site of Si, which in the perfect crystal has 4 neighbours at a mean 2.40 Å. The host's other largest moves are Si by 0.32 Å, Si by 0.31 Å and Si by 0.31 Å.", "nearest_atoms_Å": ["B -0.98 0.98 -1.27", "Ge -0.31 0.31 0.56", "Si 1.29 -1.29 0.72", "Si -1.93 -0.49 -2.30", "Si 0.49 1.93 -2.30", "Si -2.10 2.10 0.04", "Ge 2.29 -2.29 -1.14", "Ge -0.60 -2.32 1.85", "Ge 2.31 0.60 1.85"]}, "Bader_charges_and_volumes_in_HSE06": "B -1.64 e and 17.8 Å³; Ge -0.06 e and 20.4 Å³; Si +0.15 e and 19.7 Å³", "elastic_dipole_eV": {"HSE06": [3.1, 3.1, -2.7, -5.5, 5.5, -10.4], "DD-r²SCAN": [3.6, 3.6, -2.2, -5.6, 5.6, -10.8], "r²SCAN": [3.4, 3.4, -2.2, -5.4, 5.4, -10.5]}, "relaxation_volume_Å3": {"HSE06": 2.2, "DD-r²SCAN": 3.1, "r²SCAN": 3.0}, "relaxation_volume_with_the_Fermi_level_at_the_conduction_band_Å3": {"HSE06": 5.0, "DD-r²SCAN": 5.7, "r²SCAN": 5.8}, "slopes_of_the_formation_energy": {"meV_per_%_of_biaxial_strain": {"(0 0 1)": {"HSE06": -81, "DD-r²SCAN": -87, "r²SCAN": -84}, "(0 1 0), (1 0 0)": {"HSE06": 18, "DD-r²SCAN": 11, "r²SCAN": 12}}, "meV_per_%_of_strain_under_uniaxial_stress": {"[1 1 0]": {"HSE06": 69, "DD-r²SCAN": 69, "r²SCAN": 68}, "[1 -1 0]": {"HSE06": -147, "DD-r²SCAN": -154, "r²SCAN": -150}, "[1 0 -1], [0 1 1]": {"HSE06": 66, "DD-r²SCAN": 63, "r²SCAN": 62}, "[0 1 -1], [1 0 1]": {"HSE06": -49, "DD-r²SCAN": -53, "r²SCAN": -51}}}}], "levels": [{"transition": "(+1/-1)", "above_the_valence_band_eV": {"HSE06": 0.65, "DD-r²SCAN": 0.61, "r²SCAN": 0.44}, "growth_of_its_distance_from_the_valence_band_meV_per_GPa": {"HSE06": 7, "DD-r²SCAN": 9, "r²SCAN": 9}, "growth_of_its_distance_from_the_conduction_band_meV_per_GPa": {"HSE06": -25, "DD-r²SCAN": -26, "r²SCAN": -26}}], "agreement_of_the_methods": "Each of the defect's volumes and slopes has 3 methods. Of the 13 that aren't close to zero, they agree on every sign, and their range is a median 8% of the largest size. They agree on the order of the charges' volumes.", "series_in_HSE06": {"hydrostatic_pressure": {"volume_change_%": [-1.5, 0.0, 1.5], "pressure_GPa": [1.32, 0.0, -1.23], "band_gap_eV": [1.074, 1.096, 1.118], "charge_+1": {"change_in_formation_energy_meV": [-2, 0, 1], "the_same_at_the_conduction_band_meV": [-24, 0, 22], "mean_distance_from_B_to_its_1_nearest_Si_Å": [2.015, 2.014, 2.014]}, "charge_-1": {"change_in_formation_energy_meV": [15, 0, -20], "mean_distance_from_B_to_its_3_nearest_Si_Å": [2.027, 2.035, 2.044]}, "(+1/-1)_above_the_valence_band_eV": [0.662, 0.653, 0.643]}, "biaxial_strain_on_(0 0 1)_unless_another_is_named": {"strain_%": [-2.0, -1.0, 0.0, 1.0, 2.0], "stress_GPa": [-3.53, -1.71, 0.0, 1.6, 3.09], "volume_change_per_unit_strain": 1.29, "band_gap_eV": [0.855, 0.977, 1.096, 0.923, 0.755], "rise_of_the_valence_top_beyond_its_mean_slope_meV": [99, 47, 0, 88, 174], "what_spin–orbit_coupling_would_add_to_that_rise_meV": [1, 0, 0, -29, -40], "charge_+1": {"change_in_formation_energy_meV": [88, 44, 0, 87, 167], "the_same_at_the_conduction_band_meV": [-154, -75, 0, -86, -174], "mean_distance_from_B_to_its_1_nearest_Si_Å": [2.015, 2.015, 2.014, 2.014, 2.012]}, "charge_-1": {"plane": ["(0 1 0)", "(0 1 0)", null, "(0 0 1)", "(0 0 1)"], "change_in_formation_energy_meV": [-170, -74, 0, -173, -350], "mean_distance_from_B_to_its_3_nearest_Si_Å": [2.02, 2.028, 2.035, 2.043, 2.05]}, "(+1/-1)_above_the_valence_band_eV": [0.524, 0.594, 0.653, 0.523, 0.395]}, "uniaxial_stress_along_[1 1 0]_unless_another_is_named": {"strain_%": [-1.0, 0.0, 1.0], "stress_GPa": [-1.62, 0.0, 1.55], "volume_change_per_unit_strain": 0.62, "band_gap_eV": [0.991, 1.096, 1.006], "rise_of_the_valence_top_beyond_its_mean_slope_meV": [71, 0, 42], "what_spin–orbit_coupling_would_add_to_that_rise_meV": [-24, 0, -8], "charge_+1": {"direction": ["[1 1 0]", null, "[1 -1 0]"], "change_in_formation_energy_meV": [60, 0, 32], "the_same_at_the_conduction_band_meV": [-45, 0, -58], "mean_distance_from_B_to_its_1_nearest_Si_Å": [2.014, 2.014, 2.013]}, "charge_-1": {"direction": ["[1 1 0]", null, "[1 -1 0]"], "change_in_formation_energy_meV": [-143, 0, -191], "mean_distance_from_B_to_its_3_nearest_Si_Å": [2.03, 2.035, 2.037]}, "(+1/-1)_above_the_valence_band_eV": [0.551, 0.653, 0.542]}}, "run_times": ["HSE06 relaxation and search for lower states of the perfect supercell, in the DFT code (256 atoms): 55 s on one H200.", "HSE06 relaxation and search for lower states, in the DFT code, 2 runs (257 atoms): 55 to 63 s each on one H200.", "HSE06 relaxations and searches for lower states under strain of the perfect supercell, in the DFT code, 4 runs (256 atoms): 92 to 180 s each on one H200.", "HSE06 relaxations and searches for lower states under strain, in the DFT code, 2 runs (257 atoms): 436 to 439 s each on one H200.", "HSE06 relaxations and searches for lower states under strain of the perfect supercell, in the DFT code (256 atoms): 205 s on one H100.", "DD-r²SCAN relaxation and search for lower states of the perfect supercell, in the DFT code (256 atoms): 74 s on one H200.", "DD-r²SCAN relaxation and search for lower states, in the DFT code, 2 runs (257 atoms): 76 to 80 s each on one H200.", "r²SCAN relaxation and search for lower states of the perfect supercell, in the DFT code (256 atoms): 131 s on 32 vCPUs (AMD EPYC).", "r²SCAN relaxation and search for lower states, in the DFT code, 2 runs (257 atoms): 204 to 362 s each on 32 vCPUs (AMD EPYC)."]}